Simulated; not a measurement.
{"property": "segregation of a dopant, solute or vacancy to a planar fault", "host": "GaSb", "host_structure": "zinc-blende", "fault": "coherent twin boundary on (1 1 1)", "guest": "a vacancy of Sb, at a charge of +1", "series": ["Guests on sites of Sb at the coherent twin boundary on (1 1 1) in zinc-blende GaSb"], "definition": "A segregation energy is that of the cell with the guest at a site, less that with it at the reference, 8.4 Å from the fault's middle. A negative one means that the fault binds the guest. The twin is a rotated one, which keeps the crystal's polarity. The cell has a uniform background of opposite charge, and no free carriers. The record is for this charge alone, which needn't be the stable one. The fault is polar: in r²SCAN an electron's potential energy steps by −0.009 eV across it, as the height rises towards the cation face. So a positive guest lies 0.009 eV higher anywhere above the fault, until free carriers screen the step. Its energies are shifted to count from the crystal on the other side, with the repeated cell's own field taken out. Every method takes r²SCAN's step, so they agree more than they otherwise would.", "method": "r²SCAN, with plane waves and PAW, in a fixed periodic cell of 240 sites, in which the faults lie 18 Å apart and the guest 15.0 Å from its images. The learned potential PET-MAD, which knows no charge, relaxed 15 starts, with the guest or its neighbours pushed off each site. r²SCAN relaxed every atom, from each ideal site and from a form off it, shaken and without symmetry. The plane waves faded out smoothly about a cutoff of 360 eV, with Gaussian smearing of 0.01 eV, and energies are taken to zero width. The k-mesh was 2×2×1, shifted off Γ. The DFT code's search for lower electronic states ran on each final structure, and included magnetic ones. HSE06 and PBEsol repeated the main sites as single points on r²SCAN's structures, at 300 and 300 eV. The structures were scaled by 0.997 for PBEsol, which brings the pure host to that functional's own volume. There is no spin–orbit coupling, and no vibration or temperature. Neighbours are listed out to 3.24 Å, or to 1.22 times the nearest one's distance if that is more.", "known_errors": "No segregation energy has been checked against a measurement. Wider or longer cells moved ten guests' energies by 0.003 eV (3%) on average, and at most by 0.019. A search with about three times the starts, and harder shakes, changed one of 32 cases drawn at random by over 0.01 eV: an interstitial H, by 0.08. None of those guests had a lone pair.", "segregation_energy_on_the_site_nearest_the_fault's_middle_eV": {"r2SCAN": -0.047, "HSE06": -0.044, "PBEsol": -0.059}, "agreement": "The methods agree on the sign. They span 0.015, or 30% of their mean size.", "sites": [{"height_ang": 1.34, "segregation_energy_eV": {"r2SCAN": -0.047, "HSE06": -0.044, "PBEsol": -0.059}, "r2SCAN": {"without_the_guest": {"stacking": "hexagonal", "neighbours_ang": "3 Ga at 2.656, 1 Ga at 2.672", "bader_charge_e": -0.38}, "neighbours_ang": "1 Ga at 2.040, 1 Ga at 2.109, 2 Ga at 3.127", "gap_on_a_mesh_that_misses_the_band_edges_eV": 0.52}}, {"height_ang": -2.22, "segregation_energy_eV": {"r2SCAN": -0.019, "HSE06": -0.008, "PBEsol": -0.022}, "r2SCAN": {"without_the_guest": {"stacking": "cubic", "neighbours_ang": "4 Ga at 2.656", "bader_charge_e": -0.38}, "neighbours_ang": "2 Ga at 2.120, 2 Ga at 3.082", "gap_on_a_mesh_that_misses_the_band_edges_eV": 0.47}}, {"height_ang": 4.88, "segregation_energy_eV": {"r2SCAN": 0.008}, "r2SCAN": {"without_the_guest": {"stacking": "cubic", "neighbours_ang": "4 Ga at 2.654", "bader_charge_e": -0.38}, "neighbours_ang": "1 Ga at 2.054, 1 Ga at 2.109, 2 Ga at 3.124", "gap_on_a_mesh_that_misses_the_band_edges_eV": 0.52}}, {"height_ang": -5.76, "segregation_energy_eV": {"r2SCAN": -0.001}, "r2SCAN": {"without_the_guest": {"stacking": "cubic", "neighbours_ang": "4 Ga at 2.655", "bader_charge_e": -0.38}, "neighbours_ang": "1 Ga at 2.060, 1 Ga at 2.105, 2 Ga at 3.127", "gap_on_a_mesh_that_misses_the_band_edges_eV": 0.54}}, {"height_ang": 8.42, "role": "the reference", "stands_at_eV": 0.008, "r2SCAN": {"without_the_guest": {"stacking": "cubic", "neighbours_ang": "4 Ga at 2.655", "bader_charge_e": -0.38}, "neighbours_ang": "1 Ga at 2.055, 1 Ga at 2.112, 2 Ga at 3.125", "gap_on_a_mesh_that_misses_the_band_edges_eV": 0.52}}], "clean_fault_r2SCAN": {"energy_mJ_per_m2": 21.5, "expansion_along_the_normal_ang": 0.014, "volume_for_each_site_ang3": 28.85}, "perfect_crystal_r2SCAN": {"space_group": "F-43m (216)", "unstrained_cell_to_which_the_indices_refer": {"a_ang": 6.132, "b_ang": 6.132, "c_ang": 6.132, "alpha": 90.0, "beta": 90.0, "gamma": 90.0}, "bulk_modulus_at_fixed_shape_and_sites_GPa": 54, "unstrained_gap_eV": 0.42}, "structures_r2SCAN": {"about": "The atoms are those nearest the guest, in Å from it, with z along the fault's normal.", "cell_ang": [[13.009, -7.511, 0.0], [0.0, 15.021, 0.0], [0.0, 0.0, 35.433]], "at_a_height_of_1.34_ang": ["Ga 1.738 1.004 0.365", "Ga 0.276 0.159 -2.084", "Ga -0.004 -2.953 1.027", "Ga -2.561 1.474 1.028", "Sb 2.031 1.173 3.218", "Sb 0.065 -2.313 -3.381", "Sb -1.970 1.212 -3.381", "Sb 4.239 0.001 -0.052", "Sb 2.120 3.671 -0.052", "Sb 2.233 1.289 -3.550", "Sb -0.031 -2.516 3.596", "Sb -2.195 1.232 3.597", "Sb -2.242 -3.782 -0.028", "Sb -4.397 -0.050 -0.028", "Sb 2.231 -3.792 -0.029", "Sb -2.169 3.828 -0.029"], "at_the_reference": ["Ga -1.753 1.011 0.356", "Ga -0.297 0.173 -2.084", "Ga 2.558 1.468 1.033", "Ga 0.007 -2.949 1.034", "Sb -2.036 1.176 3.212", "Sb 1.932 -1.114 -3.320", "Sb -4.251 0.007 -0.044", "Sb -2.132 3.678 -0.044", "Sb -2.183 -1.191 -3.477", "Sb -0.057 2.490 -3.477", "Sb 2.166 3.814 -0.037", "Sb -2.220 -3.782 -0.036", "Sb 2.190 1.233 3.600", "Sb 0.027 -2.512 3.600", "Sb 2.235 -3.790 -0.028", "Sb 4.401 -0.039 -0.028"]}, "run_times": ["r²SCAN relaxation of the perfect crystal, in the DFT code (2 atoms): 9 s on 8 vCPUs (AMD EPYC).", "r²SCAN relaxation of a fault, with single points of it and of the perfect crystal, in the DFT code, 2 runs (20 to 40 atoms): 244 to 371 s each on 16 vCPUs (AMD EPYC, Intel Xeon).", "a search of a guest's sites and forms on the learned potential PET-MAD (240 atoms): 75 s on 16 vCPUs (Intel Xeon).", "r²SCAN runs of the wide cell without a guest, in the DFT code, 2 runs (240 atoms): 134 to 748 s each on 16 vCPUs (AMD EPYC 9755, Intel Xeon).", "r²SCAN relaxation and single point of a guest at one site, in the DFT code, 10 runs (239 atoms): 1,061 to 3,791 s each on 16 vCPUs (AMD EPYC, Intel Xeon).", "HSE06 single points on r²SCAN's structures, in the DFT code (239 atoms): 109 s on one H100.", "PBEsol search for the perfect crystal's volume, in the DFT code (2 atoms): 5 s on 8 vCPUs (AMD EPYC).", "PBEsol single points on r²SCAN's structures, in the DFT code, 3 runs (239 atoms): 442 to 466 s each on 16 vCPUs (AMD EPYC 9755, Intel Xeon 6975P-C)."]}